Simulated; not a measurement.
{"title": "Ordered monolayers of R–COOH (R = 1H,1H,2H,2H-perfluorohexyl) on bare α-Al₂O₃(0001)", "method": "Plane-wave PAW DFT in VASP 6.6.1, at 0 K with no vibrations. rev-vdW-DF2 relaxed the structures, and r²SCAN+rVV10, optB88-vdW and BEEF-vdW are single points on those. The three vdW-DFs use VASP's recommended PAW datasets at 500 eV, and r²SCAN+rVV10 harder ones at 600 eV. The single points have real-space projectors, a dipole correction and on a metal a finer mesh of k-points than the relaxations. Smearing is Gaussian, of 0.15 eV on a metal and otherwise 0.03, and energies are extrapolated to none. At each density, rigid molecules with extended chains were packed from random starts, the learned potential PET-MAD-S with D3 relaxed and varied the best of those, and DFT relaxed the lowest few. The free molecule is the lowest of up to four conformers, with its chain extended. A second search on the potential began from the lowest arrangements of the heads and their protons that it had found with ethyl tails.", "known_errors": "This kind of calculation missed our marks against measured monolayers, each of which was compared at its measured density, or else at the one with the lowest energy per molecule. For 33 layers the change of work function was off by 0.5 to 0.6 eV (69 to 87%, by the functional), mostly too negative, which is about as poor as guessing one value. Only 8 of those were measured from a clean face, and there rev-vdW-DF2 was off by 0.4 eV (56%). The tilts of 22 were off by 23° (109%), mostly too large. The thicknesses of 13 were off by 18%, and the densities of 18 by 19%, both mostly too small. The energies are unchecked. A second, harder search of 55 random layers found a packing over 0.1 eV lower for 3 of them, by up to 0.3 eV (16%). It moved their changes of work function, which depend strongly on the packing, by about 0.14 eV (12%) on average, and by up to 1.6 eV. Finer k-points moved 16 layers' energies by at most 0.02 eV (0.3% on average). The layer is a perfect crystal with at most three molecules in its cell, on a flat face. So small a cell can space the heads unevenly, which overstates a layer's crowding. A real layer has disordered chains, domains and pinholes, and may rebuild the face, as thiolates do on Cu, Ag and Au by binding adatoms. The search started from the stated form of the head, with acidic protons free to move, so another form may be lower. No barrier to forming the layer, or to its falling apart, was calculated. The energies leave out the entropy that a gas loses on binding, and any solvent, so they don't by themselves say which density forms. ", "face": {"name": "bare α-Al₂O₃(0001)", "made": "The slab was cut from the bulk crystal, with 4 Al–O₃–Al layers, of which the lowest is held. Its back is bare and relaxed. It keeps the lattice constants of r²SCAN+rVV10, and was relaxed again in each layer's own cell."}, "molecule": {"formula": "C₇H₅F₉O₂", "smiles": "OC(=O)CCC(F)(F)C(F)(F)C(F)(F)C(F)(F)F", "R": "1H,1H,2H,2H-perfluorohexyl"}, "equation": "R–COOH → RCOO* + H*", "notation": "* marks what is on the face, and a negative energy is downhill from the clean face and the gas. The H* is on one of the face's anions. A tilt is from the face's normal, and the thickness runs from the clean face's highest atom to each molecule's highest, both other than H, and is averaged over the cell's molecules. The change of work function is that of the vacuum level over the face, against that under the slab. It leaves out band bending.", "layers": [{"molecules_per_nm²": 3.41, "area_per_molecule_Å²": 29.3, "molecules_in_the_cell": 2, "k_points": "2×4", "energy_of_the_equation_per_molecule_eV": {"rev-vdW-DF2": -2.74, "r²SCAN+rVV10": -2.95, "optB88-vdW": -3.16, "BEEF-vdW": -2.67}, "energy_per_area_in_rev-vdW-DF2_eV_per_nm²": -9.3, "tilt_of_each_tail_degrees": [41, 45], "thickness_Å": 9.6, "gauche_bonds_within_the_cell's_tails": 0, "each_molecule's_bonds_to_the_face_Å": ["O–Al 1.86, O–Al 1.87", "O–Al 1.82"], "packings_relaxed_with_the_potential": 476, "DFT's_other_packings_above_it_eV_per_molecule": [0.03, 0.17]}, {"molecules_per_nm²": 2.56, "area_per_molecule_Å²": 39.1, "molecules_in_the_cell": 1, "k_points": "2×4", "energy_of_the_equation_per_molecule_eV": {"rev-vdW-DF2": -2.65, "r²SCAN+rVV10": -2.91, "optB88-vdW": -3.07, "BEEF-vdW": -2.58}, "energy_per_area_in_rev-vdW-DF2_eV_per_nm²": -6.8, "tilt_of_each_tail_degrees": [64], "thickness_Å": 7.4, "gauche_bonds_within_the_cell's_tails": 0, "each_molecule's_bonds_to_the_face_Å": ["O–Al 1.83, O–Al 1.89"], "packings_relaxed_with_the_potential": 239, "DFT's_other_packings_above_it_eV_per_molecule": [0.09, 0.13, 0.22], "notes_on_the_results": {"doubts": ["One of the face's Al has moved by 1.4 Å under the layer, and the values include that change of the face."]}}, {"molecules_per_nm²": 2.04, "area_per_molecule_Å²": 48.9, "molecules_in_the_cell": 2, "k_points": "2×2", "energy_of_the_equation_per_molecule_eV": {"rev-vdW-DF2": -2.88, "r²SCAN+rVV10": -3.09, "optB88-vdW": -3.27, "BEEF-vdW": -2.64}, "energy_per_area_in_rev-vdW-DF2_eV_per_nm²": -5.9, "tilt_of_each_tail_degrees": [60, 81], "thickness_Å": 7.0, "gauche_bonds_within_the_cell's_tails": 1, "each_molecule's_bonds_to_the_face_Å": ["O–Al 1.91, O–Al 1.93", "O–Al 1.82, F–Al 2.05"], "packings_relaxed_with_the_potential": 419, "DFT's_other_packings_above_it_eV_per_molecule": [0.04, 0.08, 0.15], "notes_on_the_results": {"doubts": ["One of the face's Al has moved by 0.9 Å under the layer, and the values include that change of the face."]}}], "between_the_densities": {"molecules_per_nm²_with_the_lowest_energy_per_molecule": {"rev-vdW-DF2": 2.04, "r²SCAN+rVV10": 2.04, "optB88-vdW": 2.04, "BEEF-vdW": 3.41}, "one_density_is_within_0.05_eV_of_the_lowest_in_every_method": true, "energy_of_each_added_molecule_eV": {"from 2.04 to 2.56 per nm²": {"rev-vdW-DF2": -1.7, "r²SCAN+rVV10": -2.2, "optB88-vdW": -2.3, "BEEF-vdW": -2.3}, "from 2.56 to 3.41 per nm²": {"rev-vdW-DF2": -3.0, "r²SCAN+rVV10": -3.1, "optB88-vdW": -3.4, "BEEF-vdW": -2.9}}, "note": "An added molecule's energy is a small difference between two layers, which magnifies their errors several times."}, "structure_of_one_layer": {"molecules_per_nm²": 3.41, "cell_Å": [[1.797, 12.447, 0.0], [-4.491, 1.556, 0.0], [0.0, 0.0, 36.0]], "atoms_Å": ["Al -4.49 1.56 1.00 held", "O 1.12 8.37 1.14 held", "O -0.62 3.01 1.14 held", "O -3.19 2.62 1.14 held", "Al -3.59 4.15 2.00 held", "Al -1.80 2.07 2.31", "O -3.86 5.60 3.32", "O -0.21 1.62 3.32", "O -2.20 3.67 3.32", "Al -4.48 1.55 4.22", "Al -3.58 4.13 4.66", "O -0.60 3.24 5.51", "O -3.36 2.49 5.56", "O -3.18 9.79 5.44", "Al -1.73 2.11 6.48", "Al -0.06 -0.03 6.85", "O -2.03 3.55 7.67", "O -0.26 8.87 7.60", "O -2.23 10.78 7.53", "Al -3.59 4.15 8.23", "Al -0.90 4.67 1.00 held", "O -1.57 0.59 1.14 held", "O -1.52 7.68 1.14 held", "O 0.40 5.74 1.14 held", "Al 0.00 7.26 2.00 held", "Al -2.69 6.74 2.29", "O -0.30 8.71 3.27", "O -1.12 6.28 3.29", "O -3.10 8.33 3.28", "Al -0.90 4.66 4.20", "Al -0.01 7.28 4.60", "O -1.54 7.84 5.44", "O 0.14 5.67 5.52", "O 0.39 12.94 5.55", "Al -2.80 6.78 6.31", "Al -0.86 4.68 6.89", "O -2.82 8.12 7.60", "O -3.02 1.00 7.92", "O -0.38 1.53 7.69", "Al 0.40 7.47 8.34", "Al -1.80 9.34 1.00 held", "O -2.47 5.26 1.14 held", "O -2.42 12.34 1.14 held", "O -0.50 10.40 1.14 held", "Al -0.90 11.93 2.00 held", "Al 0.90 9.86 2.29", "O -1.18 13.38 3.31", "O -2.02 10.97 3.29", "O 0.51 11.46 3.31", "Al -1.81 9.35 4.14", "Al -0.89 11.93 4.65", "O -2.41 12.57 5.55", "O -0.66 10.26 5.45", "O -2.26 5.18 5.55", "Al 0.90 9.83 6.46", "Al -1.75 9.27 6.70", "O 0.61 11.31 7.72", "O -3.75 5.78 7.62", "O -0.96 6.21 8.17", "Al -0.98 11.65 8.30", "O -1.57 11.18 10.01", "C -2.63 10.61 10.47", "O -3.33 9.70 9.91", "C -3.08 11.02 11.85", "C -2.49 12.35 12.32", "C -2.92 12.63 13.74", "F -2.61 11.57 14.56", "F -4.30 12.78 13.80", "C -2.29 13.92 14.37", "F -2.78 15.00 13.66", "F -0.94 13.88 14.17", "C -2.55 14.14 15.89", "F -2.02 13.10 16.60", "F -3.89 14.17 16.12", "C -1.93 15.45 16.49", "F -2.33 15.55 17.78", "F -2.35 16.54 15.82", "F -0.58 15.41 16.45", "H -4.18 11.03 11.86", "H -2.78 10.20 12.53", "H -2.82 13.18 11.68", "H -1.39 12.33 12.28", "O 1.77 0.54 10.27", "C 1.79 1.73 10.63", "O 1.13 2.69 10.03", "C 2.69 2.15 11.77", "C 2.28 3.45 12.47", "C 3.37 3.89 13.42", "F 4.52 4.20 12.70", "F 3.69 2.85 14.27", "C 3.01 5.13 14.29", "F 1.83 4.86 14.92", "F 2.84 6.19 13.43", "C 4.03 5.56 15.39", "F 5.21 5.88 14.77", "F 4.23 4.51 16.24", "C 3.64 6.78 16.27", "F 4.68 7.05 17.10", "F 2.55 6.51 17.02", "F 3.40 7.88 15.52", "H 2.77 1.31 12.48", "H 3.68 2.26 11.30", "H 1.35 3.30 13.05", "H 2.09 4.25 11.74", "H -1.84 6.51 8.50", "H -2.93 1.54 8.78"]}, "run_times": ["rev-vdW-DF2 relaxation of a molecule in VASP, with the learned potential PET-MAD-S choosing the steps, 2 runs (23 atoms): 776 to 960 s each on 32 vCPUs (AMD EPYC).", "single points of a molecule in VASP, in rev-vdW-DF2, optB88-vdW, BEEF-vdW (23 atoms): 309 s on 32 vCPUs (AMD EPYC).", "single points of a molecule in VASP, in r²SCAN+rVV10 (23 atoms): 320 s on 32 vCPUs (AMD EPYC).", "search over packings with the learned potential PET-MAD-S and D3, 13 runs (82 to 146 atoms): 757 to 1,435 s each on 32 vCPUs (AMD EPYC, Intel Xeon).", "rev-vdW-DF2 relaxation in VASP, with the learned potential PET-MAD-S choosing the steps, 16 runs (60 to 146 atoms): 485 to 1,473 s each on 32 vCPUs (AMD EPYC, Intel Xeon).", "single points in VASP, in rev-vdW-DF2, optB88-vdW, BEEF-vdW, 5 runs (60 to 146 atoms): 601 to 1,273 s each on 32 vCPUs (AMD EPYC, Intel Xeon).", "single points in VASP, in r²SCAN+rVV10, 6 runs (40 to 146 atoms): 524 to 1,842 s each on 32 vCPUs (AMD EPYC, Intel Xeon).", "single points in VASP, in rev-vdW-DF2, with spin, 3 runs (63 to 146 atoms): 356 to 1,053 s each on 32 vCPUs (AMD EPYC, Intel Xeon).", "search over packings with the learned potential PET-MAD-S and D3, 6 runs (51 to 63 atoms): 198 to 531 s each on 16 vCPUs (AMD EPYC, Intel Xeon).", "rev-vdW-DF2 relaxation in VASP, with the learned potential PET-MAD-S choosing the steps, 2 runs (40 atoms): 497 to 1,348 s each on 16 vCPUs (AMD EPYC, Intel Xeon).", "single points in VASP, in rev-vdW-DF2, optB88-vdW, BEEF-vdW (40 atoms): 741 s on 16 vCPUs (AMD EPYC)."]}